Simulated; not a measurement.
{"material": "Fm-3m MgSe(100) on R3m BaTiO₃(11-20)", "family": "junctions of semiconductors and insulators", "design": {"substrate": "BaTiO3 R3m", "film": "MgSe", "fit": 1}, "method": "One abrupt interface between two stoichiometric slabs in vacuum, at 0 K, with the film strained to the substrate. Indices are on the axes of each space group's standard setting. Each crystal was relaxed beforehand in r²SCAN+rVV10 in VASP. The learned potential PET-MAD ranked its faces and endings, and with D3 chose the arrangement, and but for magnetic metals and some other magnets set the film's thinning and inner displacements and each slab's far face, which DFT holds as they are. r²SCAN+rVV10 in our DFT code (PAW, 480 eV, dipole correction) relaxed up to 6 Å on each side of the interface, and the same atoms of each slab alone, for up to three pairs of endings. The values are those of the pair with the highest work of separation less the cost of its two cuts, which is the potential's less what the bare slabs gain in DFT. Band edges are those of the unstrained bulk crystals in HSE06, plus any spin–orbit shift from r²SCAN in VASP, lined up by the atoms' potentials in each slab's middle, and followed to the interface along any field there.", "check_against_measurements": {"summary": "The valence offsets were compared with published measurements on 103 pairs, whatever face was measured, and the conduction offsets on 40, many of them derived from measured gaps. They were 0.91 and 0.93 eV off (root mean square). Half of the valence offsets were within 0.38 eV, but 19 missed by over 1 eV, and the worst by 3.9 eV. Sorted afterwards, those with a face that is said to be made neutral by a partly filled plane, or with a warning of a field, did no better than predicting no change, and those with a gap of over 6 eV were about 1.2 eV off. The work and the dipole are unchecked. About a fifth of the library was added after this comparison: most of its magnets, ordered alloys and semimetals, every crystal of over 24 atoms, and those with Pr, Nd or a noble gas.", "properties": {"valence offset": {"bar": "missed, with a mean error in a change of 0.92 eV, against a bar of 0.35 and 1.76 for predicting no change", "least_change_taken_as_resolved": "0.95 eV"}, "conduction offset": {"bar": "missed, with a mean error in a change of 0.70 eV, against a bar of 0.35 and 1.42 for predicting no change", "least_change_taken_as_resolved": "0.95 eV"}}}, "known_limit": "Our DFT code often warns that a k-mesh, which is shifted off Γ, lacks the crystal's symmetry. For 107 bulk crystals with that warning, the HSE06 gaps were within 0.1 eV of VASP's. Its effect on the slabs is untested.", "warnings": ["Nothing tests how far the two crystals would react in time, or whether this interface could be grown. Other faces, endings or oxygen contents can give very different values."], "caution": "Some of these results are doubtful; see the notes after them.", "substrate": {"formula": "BaTiO3", "space_group": "R3m", "lattice_lengths_A": [5.654, 5.654, 6.944], "face": "(11-20)", "cells_in_the_ending": 1, "outer_planes_before_relaxing": "O, BaTiO at 1.4 Å, O₂ at 2.8 Å (the cut goes through a plane of O₂, and leaves it partly filled, with O)", "on_the_relaxed_bare_face": "each element's outermost atom lies at a depth of 0.0 Å for O, 1.0 Å for Ba and 1.2 Å for Ti", "hse06_gap_eV": 3.67, "r2scan_rvv10_gap_without_spin_orbit_coupling_eV": 2.6, "spin_orbit_coupling_included": true, "bare_ionisation_energy_eV": 7.01, "bare_electron_affinity_eV": 3.34}, "film": {"formula": "MgSe", "space_group": "Fm-3m", "lattice_lengths_A": [5.451, 5.451, 5.451], "face": "(100)", "cells_in_the_ending": 1, "outer_planes_before_relaxing": "MgSe, MgSe at 2.7 Å", "on_the_relaxed_bare_face": "each element's outermost atom lies at a depth of 0.0 Å for Se and 0.2 Å for Mg", "note": "The lattice lengths are the unstrained crystal's, and the bare levels the strained film's.", "hse06_gap_eV": 2.54, "r2scan_rvv10_gap_without_spin_orbit_coupling_eV": 2.47, "spin_orbit_coupling_included": true, "bare_ionisation_energy_eV": 5.49, "bare_electron_affinity_eV": 2.96}, "fit": "3 cells of MgSe(100) on 2 of BaTiO₃(11-20), with [011] along [1-10-1], in 45.3 Å² and 112 atoms; the film is strained by +3.8% and −2.0% in the plane and −0.4% along its normal", "values": {"valence_offset_eV": 2.85, "conduction_offset_eV": 1.72, "work_of_separation_J_per_m2": 0.94, "shortest_distance_across_A": 2.02, "interface_dipole_eV": 1.33, "alignment": "staggered (type II), with the lower conduction edge in BaTiO₃ and the higher valence edge in MgSe"}, "standard_errors": {}, "definitions": {"valence_offset_eV": "The film's valence edge less the substrate's.", "conduction_offset_eV": "The film's conduction edge less the substrate's.", "work_of_separation_J_per_m2": "The energy to part the interface into two relaxed slabs, with the film still strained.", "shortest_distance_across_A": "The shortest distance between an atom of the substrate and one of the film.", "interface_dipole_eV": "How far joining raises the film's levels against the substrate's, from where a common vacuum level puts them."}, "search": ["the learned potential PET-MAD, with D3's dispersion, relaxed 32 placings, and has a work of separation of 1.06 J/m² for this one", "BaTiO₃ ends, before relaxing and in one cell of its face, in O, BaTiO at 1.4 Å, O₂ at 2.8 Å (the cut goes through a plane of O₂, and leaves it partly filled, with O)", "MgSe ends, before relaxing and in one cell of its face, in MgSe, MgSe at 2.7 Å"], "other_endings": [], "bonding": "shortest distance across 2.02 Å (Mg–O, the film's atom first); contacts within 1.17 times their covalent radii and 0.7 Å of both atoms' shortest: Mg–O 4.4 per nm² at 2.02–2.06 Å, Se–Ba 4.4 per nm² at 3.25–3.27 Å", "structure": {"cell_A": [[4.002, 0.0, 0.0], [0.031, 11.329, 0.0], [0.0, 0.0, 51.2]], "symbols": "O Ba Ti O O O Ba Ti O O O Ba Ti O O O Ba Ti O O O Ba Ti O O O Ba Ti O O O Ba Ti O O O Ba Ti O O O Ba Ti O O O Ba Ti O O O Ba Ti O O O Ba Ti O O O Ba Ti O O O Ba Ti O O Mg Se Mg Se Mg Se Mg Se Mg Se Mg Se Mg Se Mg Se Mg Se Mg Se Mg Se Mg Se Mg Se Mg Se Mg Se Mg Se Mg Se Mg Se Mg Se Mg Se Mg Se", "substrate_atoms": 70, "positions_from_the_learned_potential_A": [[1.98, 4.23, 6.64], [4.0, 5.64, 7.67], [2.0, 3.03, 7.9], [3.96, 2.67, 7.82], [1.97, 4.16, 9.31], [1.96, 1.24, 9.16], [4.01, 2.82, 10.67], [2.06, 0.08, 10.62], [3.94, 5.61, 10.62], [1.96, 1.34, 12.04], [1.97, 4.17, 12.07], [4.01, 5.66, 13.47], [2.05, 2.89, 13.47], [3.94, 2.77, 13.47], [1.97, 4.17, 14.86], [1.96, 1.34, 14.9], [4.01, 2.83, 16.3], [2.04, 0.05, 16.3], [3.95, 5.6, 16.3], [1.96, 1.34, 17.69], [1.97, 4.17, 17.73], [4.01, 5.66, 19.12], [2.05, 2.89, 19.12], [3.94, 2.77, 19.12], [1.96, 4.16, 20.52], [1.96, 1.35, 20.63], [0.01, 2.79, 21.95], [2.06, 0.08, 22.03], [3.93, 5.57, 21.96], [1.94, 1.22, 23.52], [1.98, 4.11, 23.33], [4.0, 5.62, 24.91], [2.06, 2.99, 24.73], [3.92, 2.65, 24.79], [1.96, 4.24, 26.02], [1.99, 9.9, 6.64], [4.01, 11.31, 7.67], [2.02, 8.7, 7.9], [3.98, 8.33, 7.82], [1.99, 9.82, 9.31], [1.97, 6.91, 9.16], [4.02, 8.49, 10.67], [2.07, 5.74, 10.62], [3.96, 11.28, 10.62], [1.98, 7.0, 12.04], [1.98, 9.83, 12.07], [4.03, 11.33, 13.47], [2.06, 8.55, 13.47], [3.96, 8.44, 13.47], [1.98, 9.83, 14.86], [1.98, 7.0, 14.9], [4.02, 8.49, 16.3], [2.05, 5.72, 16.3], [3.96, 11.27, 16.3], [1.98, 7.0, 17.69], [1.98, 9.83, 17.73], [4.03, 11.33, 19.12], [2.06, 8.55, 19.12], [3.96, 8.44, 19.12], [1.99, 9.82, 20.52], [1.98, 6.99, 20.59], [0.03, 8.48, 21.87], [2.08, 5.69, 21.93], [3.95, 11.27, 22.01], [1.95, 6.86, 23.42], [1.97, 9.84, 23.34], [4.03, 11.15, 25.03], [2.06, 8.51, 24.56], [3.95, 8.3, 24.57], [1.95, 9.38, 26.1], [1.96, 1.1, 44.35], [3.96, 2.98, 44.56], [3.96, 2.99, 41.83], [1.95, 1.1, 41.73], [1.95, 1.1, 39.06], [3.95, 2.99, 39.06], [3.95, 2.99, 36.34], [1.95, 1.1, 36.34], [1.95, 1.1, 33.63], [3.95, 2.99, 33.63], [3.96, 3.03, 30.89], [1.95, 1.09, 31.08], [1.97, 4.73, 28.0], [3.96, 2.86, 28.24], [1.98, 8.65, 44.35], [3.98, 10.54, 44.56], [3.98, 10.54, 41.83], [1.97, 8.65, 41.73], [1.97, 8.65, 39.06], [3.97, 10.54, 39.06], [3.97, 10.54, 36.34], [1.97, 8.65, 36.34], [1.97, 8.65, 33.63], [3.97, 10.54, 33.63], [3.97, 10.5, 30.92], [1.97, 8.63, 30.85], [1.95, 1.13, 28.58], [3.96, 10.67, 28.28], [1.97, 4.87, 44.35], [3.97, 6.76, 44.56], [3.97, 6.77, 41.83], [1.96, 4.87, 41.73], [1.96, 4.88, 39.06], [3.96, 6.77, 39.06], [3.96, 6.77, 36.34], [1.96, 4.88, 36.34], [1.96, 4.88, 33.63], [3.96, 6.77, 33.63], [3.96, 6.76, 30.74], [1.96, 4.89, 30.86], [1.96, 8.76, 27.99], [3.97, 6.76, 27.98]], "relaxed_positions_A": [[1.98, 4.23, 6.64], [4.0, 5.64, 7.67], [2.0, 3.03, 7.9], [3.96, 2.67, 7.82], [1.97, 4.16, 9.31], [1.96, 1.24, 9.16], [4.01, 2.82, 10.67], [2.06, 0.08, 10.62], [3.94, 5.61, 10.62], [1.96, 1.34, 12.04], [1.97, 4.17, 12.07], [4.01, 5.66, 13.47], [2.05, 2.89, 13.47], [3.94, 2.77, 13.47], [1.97, 4.17, 14.86], [1.96, 1.34, 14.9], [4.01, 2.83, 16.3], [2.04, 0.05, 16.3], [3.95, 5.6, 16.3], [1.96, 1.34, 17.69], [1.97, 4.17, 17.73], [4.01, 5.66, 19.12], [2.05, 2.89, 19.12], [3.94, 2.77, 19.12], [1.97, 4.16, 20.5], [1.96, 1.35, 20.61], [0.01, 2.79, 21.95], [2.06, 0.08, 22.03], [3.94, 5.58, 21.94], [1.94, 1.23, 23.51], [1.98, 4.12, 23.3], [4.0, 5.63, 24.91], [2.05, 3.01, 24.72], [3.93, 2.68, 24.74], [1.97, 4.27, 26.0], [1.99, 9.9, 6.64], [4.01, 11.31, 7.67], [2.02, 8.7, 7.9], [3.98, 8.33, 7.82], [1.99, 9.82, 9.31], [1.97, 6.91, 9.16], [4.02, 8.49, 10.67], [2.07, 5.74, 10.62], [3.96, 11.28, 10.62], [1.98, 7.0, 12.04], [1.98, 9.83, 12.07], [4.03, 11.33, 13.47], [2.06, 8.55, 13.47], [3.96, 8.44, 13.47], [1.98, 9.83, 14.86], [1.98, 7.0, 14.9], [4.02, 8.49, 16.3], [2.05, 5.72, 16.3], [3.96, 11.27, 16.3], [1.98, 7.0, 17.69], [1.98, 9.83, 17.73], [4.03, 11.33, 19.12], [2.06, 8.55, 19.12], [3.96, 8.44, 19.12], [1.99, 9.82, 20.5], [1.98, 7.0, 20.57], [0.02, 8.49, 21.87], [2.08, 5.7, 21.93], [3.95, 11.27, 21.98], [1.96, 6.86, 23.41], [1.97, 9.85, 23.32], [4.03, 11.16, 25.04], [2.06, 8.53, 24.56], [3.96, 8.32, 24.54], [1.96, 9.41, 26.08], [1.96, 1.09, 44.36], [3.96, 2.97, 44.56], [3.96, 2.98, 41.84], [1.95, 1.09, 41.74], [1.95, 1.09, 39.07], [3.95, 2.98, 39.07], [3.95, 2.98, 36.35], [1.95, 1.09, 36.35], [1.95, 1.09, 33.63], [3.95, 2.98, 33.63], [3.96, 3.01, 30.91], [1.95, 1.09, 31.08], [1.97, 4.72, 28.01], [3.96, 2.85, 28.2], [1.98, 8.64, 44.36], [3.98, 10.52, 44.56], [3.98, 10.53, 41.84], [1.97, 8.64, 41.74], [1.97, 8.64, 39.07], [3.97, 10.53, 39.07], [3.97, 10.53, 36.35], [1.97, 8.64, 36.35], [1.97, 8.64, 33.63], [3.97, 10.53, 33.63], [3.97, 10.49, 30.94], [1.97, 8.62, 30.82], [1.95, 1.12, 28.58], [3.97, 10.66, 28.27], [1.97, 4.86, 44.36], [3.97, 6.75, 44.56], [3.97, 6.76, 41.84], [1.96, 4.86, 41.74], [1.96, 4.87, 39.07], [3.96, 6.75, 39.07], [3.96, 6.75, 36.35], [1.96, 4.87, 36.35], [1.96, 4.87, 33.63], [3.96, 6.75, 33.63], [3.96, 6.75, 30.77], [1.96, 4.88, 30.82], [1.96, 8.76, 27.99], [3.96, 6.76, 27.95]], "largest_force_eV_per_A": 0.008}, "notes_on_the_results": {"warnings": ["BaTiO₃'s bare levels, and so the dipole, are those of its partly filled plane, and may be far from a real surface's. So may the line-up, where the crystals hardly bond."]}, "run_times": ["structure search with the learned potential PET-MAD and D3 (112 atoms): 152 s on 16 vCPUs (Intel Xeon).", "r²SCAN+rVV10 potentials and edges of a bulk crystal in our DFT code, 2 runs (2 to 5 atoms): 5 to 8 s each on 16 vCPUs (AMD EPYC, Intel Xeon).", "HSE06 band edges of a bulk crystal in our DFT code, 2 runs (2 to 5 atoms): 6 s each on 16 vCPUs (AMD EPYC).", "r²SCAN+rVV10 relaxation of a slab in our DFT code, 3 runs (42 to 112 atoms): 37 to 295 s each on 16 vCPUs (AMD EPYC).", "r²SCAN+rVV10 single point of a slab in our DFT code, 3 runs (42 to 112 atoms): 30 to 131 s each on 16 vCPUs (AMD EPYC, Intel Xeon)."]}